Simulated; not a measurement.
{"series": "added HX (5.7 per nm², or 3/2 for each (1×1) cell of the unreconstructed face), on aminated monoclinic HfO₂(001), with 3.8 bridging NH₂ and 3.8 bridging OH per nm²", "what_changes": "the halogen X", "about": "These values are gathered from the members' own records, and the series may have further members that aren't given here. A pair of members is compared in the methods that have both. The methods disagree on it if two put it in opposite orders, each by more than any stated margin, and it's otherwise too close to tell if one is within that margin. Signs are counted likewise. A percentage is null where the mean size is within the margin. Agreement between methods doesn't show that they're right.", "quantities": [{"quantity": "the mean energy of HX(g) → HX(surface, split or whole), in eV", "methods_and_checks": ["r²SCAN+rVV10, on the lowest structures that a search on learned potentials and DFT's relaxations found. A mean or a change counts from the starting surface. RPBE, rev-vdW-DF2 and HSE06 are single points on the r²SCAN+rVV10 structures and lattice, and of those only rev-vdW-DF2 has dispersion. The cell keeps the untreated lattice, so a modified layer can be strained. Energies have no zero-point, thermal or spin–orbit terms, and none is a barrier. These values haven't been checked against measurements. "], "members": [{"member": "F", "note": "Back bonds broken in the cell: 8 (8 of them to the starting surface's bridging OH, NHₓ or F). Added atoms that lie beneath a neighbour, other than H on N, O or a halogen: 0. Still whole: 0 of the 6 HF. New bonds among the surface's own atoms: 2 Hf–O. Formed, and still on the surface: 4 NH₃ (2 bonded to an atom of the surface). Its own record lists a doubt.", "r²SCAN+rVV10": -1.92, "RPBE": -1.4, "rev-vdW-DF2": -1.73, "HSE06": -1.67}, {"member": "Cl", "note": "Back bonds broken in the cell: 5 (5 of them to the starting surface's bridging OH, NHₓ or F). Added atoms that lie beneath a neighbour, other than H on N, O or a halogen: 0. Still whole: 0 of the 6 HCl. Formed, and still on the surface: 3 NH₃ (3 bonded to an atom of the surface) and 1 NH₄⁺. Its own record lists a doubt.", "r²SCAN+rVV10": -1.52, "RPBE": -0.77, "rev-vdW-DF2": -1.34, "HSE06": -1.19}], "agreement": {"margin": 0.03, "all methods": {"on_each_member's_sign": {"agree": 2, "disagree": 0}, "on_each_pair's_order": {"agree": 1, "disagree": 0}}, "RPBE against r²SCAN+rVV10": {"on_each_member's_sign": {"agree": 2, "disagree": 0}, "on_each_pair's_order": {"agree": 1, "disagree": 0}, "mean_difference": 0.635, "mean_absolute_difference_as_percent_of_the_mean_size": 36.9, "mean_absolute_difference_in_changes_between_members_as_percent_of_their_mean_size": 57.5}, "rev-vdW-DF2 against r²SCAN+rVV10": {"on_each_member's_sign": {"agree": 2, "disagree": 0}, "on_each_pair's_order": {"agree": 1, "disagree": 0}, "mean_difference": 0.185, "mean_absolute_difference_as_percent_of_the_mean_size": 10.8, "mean_absolute_difference_in_changes_between_members_as_percent_of_their_mean_size": 2.5}, "HSE06 against r²SCAN+rVV10": {"on_each_member's_sign": {"agree": 2, "disagree": 0}, "on_each_pair's_order": {"agree": 1, "disagree": 0}, "mean_difference": 0.29, "mean_absolute_difference_as_percent_of_the_mean_size": 16.9, "mean_absolute_difference_in_changes_between_members_as_percent_of_their_mean_size": 20.0}}}, {"quantity": "the rise of the vacuum level over the slab's inside, in eV", "methods_and_checks": ["r²SCAN+rVV10, on the lowest structures that a search on learned potentials and DFT's relaxations found. A mean or a change counts from the starting surface. RPBE, rev-vdW-DF2 and HSE06 are single points on the r²SCAN+rVV10 structures and lattice, and of those only rev-vdW-DF2 has dispersion. The cell keeps the untreated lattice, so a modified layer can be strained. Energies have no zero-point, thermal or spin–orbit terms, and none is a barrier. These values haven't been checked against measurements. A rebuilt layer's shift of levels depends on the structure that its search ended in, which all the methods share. In 76 such layers a second search moved it by a mean 22% (0.24 eV) in r²SCAN+rVV10, and by up to 2 eV, with a change of sign. It moved 78 plain overlayers' shifts by a mean 4%, and seven of those by 0.05 to 0.5 eV."], "members": [{"member": "F", "note": "Its own record lists a doubt.", "RPBE": -0.91, "HSE06": -0.92}, {"member": "Cl", "note": "Its own record lists a doubt.", "RPBE": 0.87, "rev-vdW-DF2": 0.81, "HSE06": 0.87}]}, {"quantity": "the energy to take off HfX₄(g), in eV", "methods_and_checks": ["r²SCAN+rVV10. Each value is one local removal from the lowest structure that a search found, with ligands from within 5 Å. What stays behind was only relaxed, so a value is an upper bound, and can jump by several eV between members with the atom that was within reach and how well its hole heals. All the methods share those structures, so their agreement doesn't make such a jump a trend in etching. None has been checked against a measurement. RPBE, rev-vdW-DF2 and HSE06 are single points on the r²SCAN+rVV10 structures and lattice, and of those only rev-vdW-DF2 has dispersion. The cell keeps the untreated lattice, so a modified layer can be strained. Energies have no zero-point, thermal or spin–orbit terms, and none is a barrier."], "members": [{"member": "F", "note": "Bonds cut: 6 Hf–O, 1 Hf–N and 6 Hf–F. It had none of its 4 ligands, and took 4 from other atoms. Its own record lists a doubt.", "RPBE": 3.11, "rev-vdW-DF2": 5.42, "HSE06": 5.14}, {"member": "Cl", "note": "Bonds cut: 5 Hf–O and 5 Hf–Cl. It had 2 of its 4 ligands, but by the net change it left 1 of those behind, and took 3 from other atoms. Its own record lists a doubt.", "RPBE": 0.75, "rev-vdW-DF2": 4.04, "HSE06": 3.03}]}, {"quantity": "the energy to take off H₂O(g), in eV", "methods_and_checks": ["r²SCAN+rVV10. Each value is one local removal from the lowest structure that a search found, with ligands from within 5 Å. What stays behind was only relaxed, so a value is an upper bound, and can jump by several eV between members with the atom that was within reach and how well its hole heals. All the methods share those structures, so their agreement doesn't make such a jump a trend in etching. None has been checked against a measurement. RPBE, rev-vdW-DF2 and HSE06 are single points on the r²SCAN+rVV10 structures and lattice, and of those only rev-vdW-DF2 has dispersion. The cell keeps the untreated lattice, so a modified layer can be strained. Energies have no zero-point, thermal or spin–orbit terms, and none is a barrier."], "members": [{"member": "F", "note": "Bonds cut: 2 Hf–O and 1 O–H. It had 1 of its 2 ligands, and took 1 from other atoms. Its own record lists a doubt.", "RPBE": 0.89, "rev-vdW-DF2": 1.49, "HSE06": 1.43}, {"member": "Cl", "note": "Bonds cut: 2 Hf–O and 1 O–H. It had 1 of its 2 ligands, and took 1 from other atoms. Its own record lists a doubt.", "RPBE": 1.07, "rev-vdW-DF2": 1.53, "HSE06": 1.58}]}]}